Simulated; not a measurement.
{"subject": "The ideal tensile strength of the Σ5 (310)[001] symmetric tilt boundary of Mo (bcc), with H as an interstitial", "series": ["Tensile strength of the Σ5 (310)[001] symmetric tilt boundary of Mo (bcc) with guests, at 3.2 atoms per nm²", "Tensile strength of grain boundaries of Mo (bcc) with H"], "method": "Plane-wave PAW DFT in VASP 6.6.1 (our patched build, which its runs name), at 0 K, without vibrations or spin–orbit coupling. A periodic bicrystal is stretched along its boundaries' normal, with its width held at the bulk's and no shear strain, and its atoms are relaxed at each step. The strength is the highest normal stress on that path. r²SCAN, PBEsol and RPBE each have a path of their own, on their own lattice and with their own random shaking. The cell is too small for a crack or a dislocation to start locally, so this is an ideal strength, far above a real one. The cell has 52 sites, is 5.2 Å across at its narrowest, and has two equivalent boundaries about 13 Å apart. Their starting form was proposed by a search on potentials, relaxed by DFT in our DFT code, and scaled to VASP's lattice. Strains count from that clean cell's height. Each boundary has one H atom for every 0.31 nm², started at the site that was lowest for it in a wider cell, though another may be lower at this coverage. Whether so much would gather there isn't tested. A large guest's path starts compressed, and that of a small one on a site may start stretched. The clean boundary is pulled in the same cell, which may be wider than its smallest repeat, and so weaker. The steps are of 3% strain, until the stress has fallen by a fifth, or for three steps after its highest. A bicrystal goes on past such a fall while it has slid more than it has opened, and for up to six steps after its highest while its stress is rising again. Two more, of 1.5% and 0.75%, then start from the highest point so far, and from any earlier peak that it fell a fifth from. In a bicrystal they also start wherever a steep rise broke off, if it could have passed the highest stress by a tenth within them. Each step's start is shaken by 0.02 Å, and relaxed without symmetry, by an optimiser of ours, to 0.008 eV/Å, or until its stress is 30% under the highest. So a stress that is marked as not fully relaxed shows only where we stopped, and might have fallen to nothing. No test for saddles follows, and the highest point usually lies slightly past an instability. The datasets are H and Mo_sv, the cutoff is 450 eV, and the Gaussian smearing is 0.15 eV. The bicrystal's mesh is 5×6×1. Stresses are corrected for the basis's own (Pulay) stress, which was found from the bulk's energies, and is +0.2 GPa in r²SCAN. The k-points that are listed for the lattice's runs are counted before the crystal's symmetry reduced them. The paths have no spin. r²SCAN's highest point is also solved from a start with parallel moments on its transition metals, though a rough first run in PBEsol can remove weak ones.", "known_errors": "In our tests, other shaking and a finer k-mesh changed 15 strengths of six boundaries by a median 2%, but one by over 10% (Cu with Bi), and moved Cu's stresses before the peak by up to 9% of its strength, and Al's by about 5%. Merely rerunning an Ir boundary that rearranges changed its strength by up to 12%. Doubling the cell's narrow side lowered the strength of Mo's Σ5 (310) by 11%, and made the Σ3 (111) of Mo and W give way sooner too, but didn't change that of NiAl's Σ5 (310). A second code, our DFT code, with the unstretched cell's height and shear relaxed, gave seven r²SCAN strengths from 5% lower to 0.5% higher. ", "lab_check": "This sort passed its lab check, of the sign of a guest's effect in metals, but with no margin. By the median of two or three boundaries, r²SCAN had the right sign for 36 of 37 pairs of guest and metal that mechanical tests find embrittled, and for 4 of 6 that they find strengthened. Three of those six changes are within 2% of zero, and it wrongly has Th weaken Ir by about 30%. Two more pairs had too few values. Most of the measurements are loose, and the strengths' sizes are unchecked.", "the_clean_boundary": {"strain_percent_and_stress_GPa": {"r²SCAN": [[0.0, -0.1], [3.0, 11.1], [6.0, 20.1], [9.0, 26.9], [10.5, 29.7], [11.25, 30.9], [12.0, 17.0, "not fully relaxed"]], "PBEsol": [[0.0, -0.3], [3.0, 11.1], [6.0, 20.3], [9.0, 27.3], [10.5, 30.1], [11.25, 31.3], [12.0, 16.4, "not fully relaxed"]], "RPBE": [[0.0, -0.6], [3.0, 9.7], [6.0, 17.8], [9.0, 24.0], [10.5, 26.5], [11.25, 18.4, "not fully relaxed"], [12.0, 16.3, "not fully relaxed"]]}, "strength_GPa": {"r²SCAN": 30.9, "PBEsol": 31.3, "RPBE": 26.5}, "r²SCAN_at_the_highest_stress": {"mean_sideways_stress_GPa": 16.6, "shear_stress_on_the_plane_GPa": 0.0}, "r²SCAN_structures": {"most_stretched_bond": {"atoms": "Mo–Mo", "length_A": {"at_0_percent": 2.53, "at_the_highest_stress": 2.85}, "its_nearer_atom_from_a_boundary_A": 1.2}, "roomiest_hole": {"at_0_percent": {"radius_to_the_nearest_nucleus_A": 2.2, "that_atom's_first_distance_from_a_boundary_A": 1}, "at_the_highest_stress": {"radius_to_the_nearest_nucleus_A": 2.2, "that_atom's_first_distance_from_a_boundary_A": 1}, "at_12_percent_not_fully_relaxed": {"radius_to_the_nearest_nucleus_A": 2.9, "that_atom's_first_distance_from_a_boundary_A": 1}}, "largest_sideways_slip_between_neighbours_A": {"at_the_highest_stress": 0.1, "at_12_percent_not_fully_relaxed": 0.8}}}, "the_boundary_with_H": {"strain_percent_and_stress_GPa": {"r²SCAN": [[0.0, -1.0], [3.0, 10.2], [6.0, 19.3], [9.0, 26.0], [9.75, 27.2], [10.5, 16.6, "not fully relaxed"], [12.0, 17.7, "not fully relaxed"]], "PBEsol": [[0.0, -1.3], [3.0, 10.3], [6.0, 19.5], [9.0, 26.4], [10.5, 29.0], [11.25, 29.9], [12.0, 27.4], [12.75, 27.6], [13.5, 15.9, "not fully relaxed"], [15.0, 18.4, "not fully relaxed"], [18.0, 18.6, "not fully relaxed"]], "RPBE": [[0.0, -1.4], [3.0, 8.8], [6.0, 17.1], [9.0, 23.1], [10.5, 25.0], [11.25, 22.5], [12.0, 12.6, "not fully relaxed"]]}, "strength_GPa": {"r²SCAN": 27.2, "PBEsol": 29.9, "RPBE": 25.0}, "r²SCAN_at_the_highest_stress": {"mean_sideways_stress_GPa": 14.5, "shear_stress_on_the_plane_GPa": 0.5}, "r²SCAN_structures": {"most_stretched_bond": {"atoms": "H–Mo", "length_A": {"at_0_percent": 2.17, "at_the_highest_stress": 3.12}, "its_nearer_atom_from_a_boundary_A": 0.0}, "roomiest_hole": {"at_0_percent": {"radius_to_the_nearest_nucleus_A": 2.2, "that_atom's_first_distance_from_a_boundary_A": 0}, "at_the_highest_stress": {"radius_to_the_nearest_nucleus_A": 2.2, "that_atom's_first_distance_from_a_boundary_A": 1}, "at_12_percent_not_fully_relaxed": {"radius_to_the_nearest_nucleus_A": 2.6, "that_atom's_first_distance_from_a_boundary_A": 0}}, "largest_sideways_slip_between_neighbours_A": {"at_the_highest_stress": 0.2, "at_12_percent_not_fully_relaxed": 1.8}}}, "result": {"strength_GPa": {"r²SCAN": 27.2, "PBEsol": 29.9, "RPBE": 25.0}, "change_from_the_clean_boundary_percent": {"r²SCAN": -12.1, "PBEsol": -4.4, "RPBE": -5.4}, "agreement": "The methods span 16% of the highest strength. In r²SCAN it's weaker than the clean boundary. In PBEsol and RPBE it's within 10% of the clean boundary, which is too close to tell."}, "structure": {"about": "The bicrystal at its highest stress, relaxed in r²SCAN, in Cartesian Å. Its boundaries began near 0.5 and 0.0 of its height.", "cell": [[6.31, 0.0, 0.0], [-1.578, 4.989, 0.0], [0.0, 0.0, 29.005]], "atoms": ["Mo 1.53 4.55 28.91", "Mo 1.20 1.57 1.34", "Mo 2.85 3.54 2.46", "Mo 2.85 0.53 3.48", "Mo 1.27 2.53 4.57", "Mo 2.85 4.51 5.63", "Mo 2.85 1.50 6.70", "Mo 1.28 3.49 7.78", "Mo 1.28 0.48 8.84", "Mo 2.86 2.46 9.91", "Mo 4.44 4.44 11.01", "Mo 1.26 1.44 12.03", "Mo 2.78 3.47 13.11", "Mo 3.18 0.46 14.29", "Mo 3.58 3.42 15.81", "Mo 1.87 1.40 16.96", "Mo 1.88 4.42 17.99", "Mo 3.46 2.45 19.08", "Mo 1.88 0.48 20.15", "Mo 1.89 3.49 21.21", "Mo 3.46 1.52 22.29", "Mo 3.46 4.53 23.35", "Mo 1.88 2.57 24.42", "Mo 0.31 0.59 25.53", "Mo 3.46 3.62 26.53", "Mo 2.00 1.57 27.68", "Mo 4.72 4.54 0.15", "Mo 4.35 1.53 1.40", "Mo -0.32 3.58 2.39", "Mo 6.01 0.54 3.46", "Mo 4.43 2.53 4.57", "Mo -0.30 4.50 5.62", "Mo -0.30 1.50 6.69", "Mo 4.43 3.49 7.78", "Mo 4.43 0.48 8.85", "Mo -0.30 2.46 9.90", "Mo 1.27 4.46 10.99", "Mo 4.44 1.41 12.07", "Mo -0.37 3.42 13.12", "Mo -0.01 0.45 14.64", "Mo 0.41 3.43 15.87", "Mo 5.03 1.39 16.92", "Mo -1.28 4.42 17.95", "Mo 0.30 2.45 19.08", "Mo 5.04 0.48 20.14", "Mo 5.04 3.50 21.20", "Mo 0.31 1.52 22.29", "Mo 0.31 4.54 23.35", "Mo 5.04 2.56 24.41", "Mo 3.46 0.59 25.51", "Mo 0.30 3.62 26.57", "Mo 5.18 1.61 27.65", "H 1.48 1.75 15.12", "H 3.07 3.35 28.39"]}, "run_times": ["r²SCAN stresses of the perfect crystal, for its lattice, in VASP (1 atoms): 109 s on 16 vCPUs (AMD EPYC).", "PBEsol stresses of the perfect crystal, for its lattice, in VASP (1 atoms): 48 s on 16 vCPUs (AMD EPYC).", "RPBE stresses of the perfect crystal, for its lattice, in VASP (1 atoms): 51 s on 16 vCPUs (AMD EPYC).", "r²SCAN relaxation in VASP, 14 runs (52 to 54 atoms): 1,549 to 9,811 s each on 32 vCPUs (AMD EPYC).", "r²SCAN single point from other starting moments in VASP, 2 runs (52 to 54 atoms): 1,467 to 2,316 s each on 32 vCPUs (AMD EPYC).", "PBEsol relaxation in VASP, 18 runs (52 to 54 atoms): 791 to 9,111 s each on 32 vCPUs (AMD EPYC, Intel Xeon).", "RPBE relaxation in VASP, 14 runs (52 to 54 atoms): 972 to 6,278 s each on 32 vCPUs (AMD EPYC, Intel Xeon)."]}